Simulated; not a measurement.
{"formula": "TaMnB", "space_group": "P-62m", "property": "orbital make-up of the electronic states", "method": {"name": "r²SCAN, with Löwdin's projections of the states", "program": "our DFT code", "known_error": "In our tests on 61 crystals, our DFT code and VASP agreed within 0.05 eV on a centre and 1 point on a share nine times in ten, but another choice of orbitals often changes a share by 10 to 60% of itself, and typically moves a centre by 0.1 eV, or by 0.3 for an early metal's d and 0.7 for a metal's p."}, "notes": ["Our DFT code projects the states on free atoms' orbitals, made orthogonal by Löwdin's method, and our own script averages over energy, so counts and shares are approximate.", "A shell's centre is the mean energy of the middle 80% of its filled states, over all its element's atoms, and its marks are the means around their 10% and 90% points. Its count includes its share of the bonds, so a formally empty shell has one too.", "Energies are from the Fermi level, and states are counted down to −12 eV, or −17 for Ta 5d and B 2p. A shell may have gaps between its marks, so its centre is a mean and needn't be a level. Weight in a distant band can pull a mark far out, and the centre too.", "Densities of states are of both spins, and are converged to about 5%, except beside narrow peaks and in dips. Those at the Fermi level are averaged over about 0.1 eV, so beside a steep edge they take in its tail.", "The rest of the states lies in shells that aren't named, such as most elements' outer s, or in no orbital, as between the atoms. Most metals' empty p shells aren't projected on, so their neighbours' counts and shares take in part of that weight.", "These states are calculated without spin–orbit coupling, which would split Ta 5d."], "structure": {"cell": {"a": 6.098, "c": 3.055}, "sites": [["Ta", "3f", 0.408, 0, 0], ["Mn", "3g", 0.7538, 0, 0.5], ["B", "1a", 0, 0, 0], ["B", "2d", "1/3", "2/3", 0.5]], "relaxed_in": "r²SCAN", "starting_structure": "a guess, made by putting other elements into another crystal's structure, and relaxing or resizing it with learned potentials"}, "values": {"filled_shells": {"Ta 5d": {"electrons_per_atom": 3.9, "centre_eV": -3.04, "lower_mark_eV": -6.8, "upper_mark_eV": -1.0}, "Mn 3d": {"electrons_per_atom": 5.9, "centre_eV": -1.75, "lower_mark_eV": -4.3, "upper_mark_eV": -0.3}, "B 2p": {"electrons_per_atom": 2.7, "centre_eV": -3.52, "lower_mark_eV": -5.9, "upper_mark_eV": -1.4}}, "states_at_the_fermi_level_per_eV_per_atom": 0.35, "mean_states_per_eV_per_atom_in_ranges_from_the_fermi_level": {"−1.5 to 0 eV": 0.81, "−0.3 to 0 eV": 0.59, "0 to 0.3 eV": 0.23, "0 to 1.5 eV": 0.37}, "shares_at_the_fermi_level_percent": {"Mn 3d": 70, "Ta 5d": 19, "B 2p": 7, "the rest": 4}, "states_at_the_fermi_level_per_eV_per_atom_of_its_element": {"Ta 5d": 0.2, "Mn 3d": 0.74, "B 2p": 0.072}}, "ground_state": {"method": "r²SCAN", "program": "our DFT code", "energy_above_hull_meV_per_atom": 19, "magnetic_order": "none"}, "notes_on_the_results": {"notes": ["Within 1.5 eV of the Fermi level the density of states, per eV and atom and averaged over about 0.1 eV, is highest (1.53) at −0.60 eV. It stays above half of that from −0.72 to −0.23 eV. Within 1.5 eV of the Fermi level it is lowest (0.096) at +0.50 eV."]}, "run_times": {"this_property": ["Our DFT code, r²SCAN single point with density of states (9 atoms, 588 k-points, 3,549-point k-mesh for the density of states): 67 s on 4 vCPUs (AMD EPYC)."]}}